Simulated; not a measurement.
{"series": "Competing phases: perovskite BaTiO₃ with n times 1 Ca for Ba and 1 Zr for Ti, with its cations in a quasi-random order, stress-free", "what_changes": "the share", "about": "These values are gathered from the members' own records, and the series may have further members that aren't given here. A pair of members is compared in the methods that have both. The methods disagree on it if two put it in opposite orders, each by more than any stated margin, and it's otherwise too close to tell if one is within that margin. Signs are counted likewise. A percentage is null where the mean size is within the margin. Agreement between methods doesn't show that they're right.", "quantities": [{"quantity": "its energy over the compounds into which it could split, in meV per formula unit", "methods_and_checks": ["DFT in VASP at 0 K, in small ordered cells, from structures that the learned potential PET-MAD proposed. Each functional has its own relaxations, but for HSE06, which is on the r²SCAN+rVV10 structures. For such cells it has no check against measurements. A doped cell is one arrangement in one shape of cell, either of which can decide the sign of a change."], "members": [{"member": "n = 1 in 8 formula units, Ba₇CaTi₇ZrO₂₄", "r²SCAN+rVV10": 52.6, "PBEsol": 54.2, "LDA": 70.3, "HSE06": 36.6}, {"member": "n = 2 in 8 formula units, Ba₆Ca₂Ti₆Zr₂O₂₄", "note": "As the cell repeats, its added Ca and Zr atoms form endless rows of sites under 4 Å apart.", "r²SCAN+rVV10": 120.5, "PBEsol": 117.8, "LDA": 148.3, "HSE06": 84.3}, {"member": "n = 4 in 8 formula units, Ba₄Ca₄Ti₄Zr₄O₂₄", "note": "As the cell repeats, its added Ca and Zr atoms form an endless network of sites under 4 Å apart. ", "r²SCAN+rVV10": 190.7, "PBEsol": 176.2, "LDA": 203.1, "HSE06": 162.3}, {"member": "n = 6 in 8 formula units, Ba₂Ca₆Ti₂Zr₆O₂₄", "note": "As the cell repeats, its remaining Ba and Ti atoms form endless rows of sites under 4 Å apart. ", "r²SCAN+rVV10": 140.0, "PBEsol": 129.7, "LDA": 147.1, "HSE06": 122.0}], "agreement": {"margin": 1.5, "all methods": {"on_each_member's_sign": {"agree": 4, "disagree": 0}, "on_each_pair's_order": {"agree": 5, "disagree": 0, "too_close_to_tell": 1}}, "PBEsol against r²SCAN+rVV10": {"on_each_member's_sign": {"agree": 4, "disagree": 0}, "on_each_pair's_order": {"agree": 6, "disagree": 0}, "mean_difference": -6.48, "mean_absolute_difference_as_percent_of_the_mean_size": 5.8, "mean_absolute_difference_in_changes_between_members_as_percent_of_their_mean_size": 12.9}, "LDA against r²SCAN+rVV10": {"on_each_member's_sign": {"agree": 4, "disagree": 0}, "on_each_pair's_order": {"agree": 5, "disagree": 0, "too_close_to_tell": 1}, "mean_difference": 16.2, "mean_absolute_difference_as_percent_of_the_mean_size": 12.9, "mean_absolute_difference_in_changes_between_members_as_percent_of_their_mean_size": 15.5}, "HSE06 against r²SCAN+rVV10": {"on_each_member's_sign": {"agree": 4, "disagree": 0}, "on_each_pair's_order": {"agree": 6, "disagree": 0}, "mean_difference": -24.6, "mean_absolute_difference_as_percent_of_the_mean_size": 19.6, "mean_absolute_difference_in_changes_between_members_as_percent_of_their_mean_size": 16.4}}}]}